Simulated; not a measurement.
{"property": "segregation of a dopant, solute or vacancy to a planar fault", "host": "Ru", "host_structure": "hcp", "fault": "top of the slip by 1/3[-1 2 -1 0] on (1 0 -1 0)", "guest": "Re on a site of Ru", "series": ["Guests on sites of Ru at the top of the slip by 1/3[-1 2 -1 0] on (1 0 -1 0) in hcp Ru"], "definition": "A segregation energy is that of the cell with the guest at a site, less that with it at the reference, 10.2 Å from the fault's middle. A negative one means that the fault binds the guest. The crystal has slipped by 0.40 of the vector, where its energy is highest, so a negative one lowers the barrier to slip.", "method": "r²SCAN, with plane waves and PAW, in a fixed periodic cell of 144 sites, in which the faults lie 21 Å apart and the guest 10.1 Å from its images. The learned potential PET-MAD, which knows no charge, relaxed 15 starts, with the guest or its neighbours pushed off each site. r²SCAN relaxed every atom, from each ideal site, keeping each start's symmetry, with each atomic plane's centre held sideways. The plane waves faded out smoothly about a cutoff of 450 eV, with Gaussian smearing of 0.2 eV, and energies are taken to zero width. It was relaxed on 4×4×1 k-points, and its energy is on 6×6×2. The DFT code's search for lower electronic states ran on each final structure, on the coarser mesh, and included magnetic ones. PBEsol and RPBE repeated the main sites as single points on r²SCAN's structures, at 360 and 360 eV. The structures were scaled by 0.996 for PBEsol and 1.011 for RPBE, which brings the pure host to that functional's own volume. There is no spin–orbit coupling, and no vibration or temperature. Neighbours are listed out to 3.22 Å, or to 1.22 times the nearest one's distance if that is more.", "known_errors": "These segregation energies haven't been checked against measurements. Wider or longer cells, or denser k-meshes, moved the energies of ten substitutional solutes in nonmagnetic elemental metals by 0.005 eV (5%) on average, and at most by 0.02. Larger cells weren't tried in compounds. A search with three times the starts and no symmetry changed one of 13 cases drawn at random, none of them an interstitial, by over 0.01 eV. That was Ni in TiN, by 0.06, which can leave its site in several directions. A metal's expansion is an estimate, corrected by the finer mesh's stress and a guessed stiffness, and can differ by 0.05 Å from its relaxed structure's.", "doubts": ["Some of these results are doubtful; see the notes after them."], "segregation_energy_on_the_site_nearest_the_fault's_middle_eV": {"r2SCAN": -0.008, "PBEsol": -0.023, "RPBE": 0.01}, "agreement": "A method is within 0.01 of zero, so the sign is unsure. They span 0.033, or 241% of their mean size.", "lowest_site_near_the_fault": {"height_ang": -1.73, "segregation_energy_eV": {"r2SCAN": -0.08, "PBEsol": -0.068, "RPBE": -0.067}}, "sites": [{"height_ang": -0.83, "segregation_energy_eV": {"r2SCAN": -0.008, "PBEsol": -0.023, "RPBE": 0.01}, "r2SCAN": {"without_the_guest": {"neighbours_ang": "1 Ru at 2.570, 4 Ru at 2.678, 2 Ru at 2.704, 2 Ru at 2.724, 2 Ru at 2.911, 2 Ru at 3.152", "bader_charge_e": 0.0}, "neighbours_ang": "1 Ru at 2.556, 2 Ru at 2.677, 2 Ru at 2.684, 1 Ru at 2.691, 1 Ru at 2.720, 2 Ru at 2.739, 2 Ru at 2.924, 2 Ru at 3.127", "move_off_the_site_ang": 0.02, "bader_charge_e": 0.32, "segregation_on_the_coarser_mesh_eV": -0.011}}, {"height_ang": -1.73, "segregation_energy_eV": {"r2SCAN": -0.08, "PBEsol": -0.068, "RPBE": -0.067}, "r2SCAN": {"without_the_guest": {"neighbours_ang": "1 Ru at 2.570, 2 Ru at 2.589, 2 Ru at 2.639, 4 Ru at 2.678, 2 Ru at 2.704", "bader_charge_e": 0.0}, "neighbours_ang": "1 Ru at 2.557, 2 Ru at 2.590, 1 Ru at 2.653, 1 Ru at 2.658, 4 Ru at 2.675, 1 Ru at 2.700, 1 Ru at 2.711", "move_off_the_site_ang": 0.01, "bader_charge_e": 0.36, "segregation_on_the_coarser_mesh_eV": -0.077}}, {"height_ang": -3.2, "segregation_energy_eV": {"r2SCAN": -0.054}, "r2SCAN": {"without_the_guest": {"neighbours_ang": "2 Ru at 2.589, 4 Ru at 2.647, 2 Ru at 2.704, 4 Ru at 2.725", "bader_charge_e": 0.01}, "neighbours_ang": "2 Ru at 2.585, 4 Ru at 2.654, 3 Ru at 2.709, 1 Ru at 2.713, 2 Ru at 2.750", "move_off_the_site_ang": 0.02, "bader_charge_e": 0.37, "segregation_on_the_coarser_mesh_eV": -0.061}}, {"height_ang": -8.68, "segregation_energy_eV": {"r2SCAN": -0.035}, "r2SCAN": {"without_the_guest": {"neighbours_ang": "6 Ru at 2.642, 2 Ru at 2.696, 4 Ru at 2.704", "bader_charge_e": 0.0}, "neighbours_ang": "6 Ru at 2.643, 2 Ru at 2.701, 4 Ru at 2.708", "move_off_the_site_ang": 0.0, "bader_charge_e": 0.35, "segregation_on_the_coarser_mesh_eV": -0.038}}, {"height_ang": 10.25, "role": "the reference", "stands_at_eV": 0.0, "r2SCAN": {"without_the_guest": {"neighbours_ang": "6 Ru at 2.642, 6 Ru at 2.705", "bader_charge_e": 0.0}, "neighbours_ang": "6 Ru at 2.641, 6 Ru at 2.710", "move_off_the_site_ang": 0.0, "bader_charge_e": 0.35}}], "relaxation_volume_at_the_reference_from_the_cell's_pressure_r2SCAN_ang3": 1.1, "clean_fault_r2SCAN": {"energy_mJ_per_m2": 1213, "expansion_along_the_normal_ang": 0.19, "volume_for_each_site_ang3": 13.62}, "perfect_crystal_r2SCAN": {"space_group": "P6_3/mmc (194)", "unstrained_cell_to_which_the_indices_refer": {"a_ang": 2.704, "b_ang": 2.704, "c_ang": 4.263, "alpha": 90.0, "beta": 90.0, "gamma": 120.0}, "bulk_modulus_at_fixed_shape_and_sites_GPa": 338}, "structures_r2SCAN": {"about": "The atoms are those nearest the guest, in Å from it, with z along the fault's normal.", "cell_ang": [[5.409, -8.525, 0.0], [5.409, 8.525, 0.0], [0.27, 0.0, 21.272]], "at_a_height_of_-0.83_ang": ["Re 0.000 0.000 0.000", "Ru 0.252 0.000 2.543", "Ru 1.341 2.130 -0.911", "Ru 1.341 -2.130 -0.911", "Ru -1.360 2.128 -0.908", "Ru -1.360 -2.128 -0.908", "Ru 2.691 0.000 -0.014", "Ru -2.720 0.000 -0.014", "Ru 1.336 0.000 -2.389", "Ru -1.355 0.000 -2.383", "Ru -1.093 2.149 1.654", "Ru -1.093 -2.149 1.654", "Ru 1.611 2.113 1.647", "Ru 1.611 -2.113 1.647", "Ru -2.437 0.000 2.544", "Ru -0.010 2.133 -3.177", "Ru -0.010 -2.133 -3.177", "Ru 2.972 0.000 2.543", "Ru -0.016 4.255 -0.018", "Ru -0.016 -4.255 -0.018", "Ru 0.260 2.131 4.013", "Ru 0.260 -2.131 4.013", "Ru -3.795 -2.124 1.653", "Ru -3.795 2.124 1.653", "Ru 4.043 -2.131 -0.905", "Ru 4.043 2.131 -0.905", "Ru -4.065 -2.131 -0.905", "Ru -4.065 2.131 -0.905", "Ru 2.694 2.130 -3.178", "Ru 2.694 -2.130 -3.178"], "at_the_reference": ["Re 0.000 0.000 0.000", "Ru -1.355 -2.128 0.779", "Ru -1.355 2.128 0.779", "Ru 1.355 -2.127 0.779", "Ru 1.355 2.127 0.779", "Ru 0.000 -2.129 -1.569", "Ru 0.000 2.129 -1.569", "Ru -1.349 0.000 2.349", "Ru 1.349 0.000 2.349", "Ru 2.710 0.000 -0.006", "Ru -2.710 0.000 -0.006", "Ru -1.358 0.000 -2.346", "Ru 1.358 0.000 -2.346", "Ru 0.000 -2.133 3.126", "Ru 0.000 2.133 3.126", "Ru 2.706 -2.133 -1.565", "Ru 2.706 2.133 -1.565", "Ru -2.706 -2.133 -1.565", "Ru -2.706 2.133 -1.565", "Ru 0.000 4.256 0.001", "Ru 0.000 -4.256 0.001", "Ru -1.352 -2.132 -3.901", "Ru -1.352 2.132 -3.901", "Ru 1.353 -2.132 -3.901", "Ru 1.353 2.132 -3.901", "Ru 4.056 -2.133 0.777", "Ru 4.056 2.133 0.777", "Ru 2.704 -2.131 3.126", "Ru 2.704 2.131 3.126", "Ru -2.704 -2.131 3.126"]}, "notes_on_the_results": {"doubts": ["The two farthest sites differ by 0.035 eV, or 44% of the largest energy near the fault, so the reference is that uncertain."]}, "run_times": ["r²SCAN relaxation of the perfect crystal, in the DFT code (2 atoms): 19 s on 8 vCPUs (AMD EPYC).", "r²SCAN single points of the perfect crystal, in the DFT code (18 atoms): 277 s on 8 vCPUs (AMD EPYC).", "r²SCAN relaxations and single points along a slip, in the DFT code (18 atoms): 1,127 s on 16 vCPUs (AMD EPYC).", "a search of a guest's sites and forms on the learned potential PET-MAD (144 atoms): 68 s on 16 vCPUs (AMD EPYC).", "r²SCAN runs of the wide cell without a guest, in the DFT code, 2 runs (144 atoms): 167 to 1,258 s each on 16 vCPUs (AMD EPYC).", "r²SCAN relaxation and single point of a guest at one site, in the DFT code, 5 runs (144 atoms): 3,856 to 5,145 s each on 16 vCPUs (AMD EPYC, Intel Xeon).", "PBEsol search for the perfect crystal's volume, in the DFT code (2 atoms): 7 s on 8 vCPUs (AMD EPYC).", "PBEsol single points on r²SCAN's structures, in the DFT code, 3 runs (144 atoms): 866 to 973 s each on 16 vCPUs (AMD EPYC).", "RPBE search for the perfect crystal's volume, in the DFT code (2 atoms): 9 s on 8 vCPUs (AMD EPYC).", "RPBE single points on r²SCAN's structures, in the DFT code, 3 runs (144 atoms): 831 to 971 s each on 16 vCPUs (AMD EPYC)."]}